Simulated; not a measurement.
{"film": "amorphous Ga–Zn oxide (Ga:Zn = 1:1)", "defect": "one Cl in place of an O", "series": "Cl atoms in place of O in amorphous Ga–Zn oxide (Ga:Zn = 1:1), from site to site", "method": "Plane-wave PAW DFT in our DFT code, at the one k-point (¼, ¼, ¼) and at the film's own fixed lattice. r²SCAN found the structures, with the middle of a smooth cutoff at 330 eV in the searches and then at 540 eV. HSE06, DD-PBE0 and HISS are single points at those structures, at 510 eV. DD-PBE0 has 1/ε∞ = 0.306 of exact exchange, by the film's calculated ε∞, and HISS is a double range-separated hybrid. An even number of electrons was relaxed without spin, and then tested for a lower magnetic state in r²SCAN, but not in the hybrids. \"HSE06, relaxed\" is no single point, but has each structure converged again in HSE06. At each charge DFT relaxed starting structures about the site. Where a first round of those gave a form of the wanted sort, with an even number of electrons, a learned potential proposed more. The lowest form of that sort was taken, which needn't be the lowest in the cell. Where hops were searched, it then settled, step by step, into any lower minimum that it reaches with its charge kept, either over less than 0.2 eV or, if that minimum is no hop away, by a way no higher than its lowest hop. The film wasn't annealed about it. At +1 it's the ion Cl⁻ at the chosen O's site, or within 2.5 Å of it. At −1, r²SCAN searched for a form that traps two further electrons on metals, of which one lies within 4.2 Å of that site or of the ion. Where there is none, or the level (+1/−1) lies over the conduction edge, it's a shallow donor as far as this search shows, and any such trap is at most metastable. Its starts had the ion at or beside its site, so that form and level are for an ion that has had no time to diffuse away. Parting into a neutral vacancy and a distant ion is often lower, and is estimated apart, where both were calculated. That adds the vacancy's formation energy to that of the added ion that is its cell's lowest in r²SCAN, with no interaction or barrier. Charge 0 wasn't searched, since all three traps of one electron that we tested gave it to the band in a larger cell. A hop moves the defect by over 1.5 Å, or changes which anions are bonded to each other. It keeps its charge all the way, and in r²SCAN has a barrier back of at least 0.15 eV. Ways on which the charge leaves for a band weren't aimed at, and don't count. A move of under 2.5 Å counts only if the ion both loses a metal and gains one. Changing places with an O was hardly searched. A hop may only cross the void that it's in, and leaving that can take several times as much, so the lowest doesn't show how mobile it is. Its hops were aimed at places between the film's atoms. Most leave its own site vacant, though an O may move in. Those by way of a second vacancy, which may be far lower, weren't searched. A hop's barrier is r²SCAN's highest saddle over the start, with no zero-point energy or correction for images. Where it has several, those within 0.1 eV of that one were tested too, and some lower ones, as where its prefactor is large. Its rate adds the waiting time over any of them that lengthens the wait by a quarter or more in some method. An untested one may still be the slowest. A rate is along that one way, and counts no time in any minimum but the start. A hop's end may fall further. A single hop may be undone, so these aren't the activation energies of diffusion. Climbing-image nudged elastic bands (NEBs) ran towards the likeliest neighbouring minima. A saddle was sought at each hump, and any that converged was relaxed down both sides, until saddles, or NEBs with no hump, joined the two ends, or a few rounds had run. The lowest hops found are given, with each sort of end in turn. Rates are from harmonic transition-state theory with quantum modes and no thermal expansion, times Skodje and Truhlar's tunnelling factor for a parabolic barrier. A prefactor is one saddle's rate divided by exp(−barrier/kT), so it includes the zero-point energy, which the barrier leaves out. Every method's rate has r²SCAN's prefactor, in which any other mode within 15 cm⁻¹ of zero counts as 15. The modes are the whole cell's, at the lower cutoff. Structures and charges are r²SCAN's. A way that was still unjoined after a few rounds of NEBs was dropped, unless those put it under every joined hop, in which case more were run. In, Ga and Zn count as bonded to O, F or N within 2.65, 2.35 and 2.5 Å, and to Cl within 0.35 more. Two anions are bonded within 2.1 Å, or 2.3 with Cl. A metal's count of O leaves out an added O₂. Its bond to O is broken or made if it passes that length by 0.15 Å on both sides.", "film's_making": "The film is modelled by 8 cubic, periodic and stoichiometric cells of 162 atoms, with no surface and no hydrogen of their own. A learned potential cooled each from a melt, at 10 K/ps from 1,900 to 700 K, at no pressure. r²SCAN relaxed the cells to zero pressure, though a cube keeps a shear stress of about 1 GPa, and aged them: it put a vacancy (neutral, and +2) or a proton at each O, or a hydride beside each metal atom, relaxed, undid that and relaxed again, and kept any form that was over 0.04 eV lower with no O–O or metal–metal bond. A wider search can still find lower ones. A sputtered or ALD film isn't made so, and its structure may differ.", "known_errors": "At 14 sites of seven such defects in two compositions, r²SCAN's search was repeated with about twice the starts and paths. Two, of F and Cl in an O's place, found lower starts and hadn't ended. Of the others' 14 lowest barriers, eight stayed within 0.05 eV, and six fell, by 3 to 23%, so a lower hop is often missed. Converged again in cells four times as large, in r²SCAN at the lower cutoff, 13 barriers moved by 0.06 eV (root mean square; 4% of their mean), and one of them by about 20%. Another, which moves 26 atoms, didn't converge there. At the same structures, 94 r²SCAN barriers, none of them O₂'s, differed in VASP by 0.05 eV (root mean square; 4% of their mean), and the oxide ion's by 9%. Against the RPA at the same structures, 131 barriers of F, Cl, N₂ and the oxide ion differed by 8% in r²SCAN, 4% in HSE06, 5% in DD-PBE0 and 14% in HISS (root mean squares, over their mean of 1.3 eV). These defects' prefactors weren't tested, and nor was the harmonic approximation.", "lab_check": "We know of no measured barrier or rate that is surely this defect's, so these values are unchecked.", "cell": {"atoms": "Ga36 Zn36 O90", "side_Å": 12.7, "film's_density_g/cm³": 5.17}, "site": "cell 5, site 101 (Ga2Zn), an O that was chosen at random, apart from its cell's others", "charges": [{"charge": "+1", "start": {"it_is": "a chloride ion", "its_anions": [{"atom": "Cl", "its_metals_(and_how_many_O_each_has)": "Ga at 2.22 Å (3 O), Zn at 2.49 Å (3 O)", "Bader_charge_e": -0.64}]}, "search": "38 relaxations at neighbouring places, 44 NEBs and 29 saddles, some of which may be the same", "hops": [{"hop": "Cl moves to another place", "its_move_Å": 2.96, "its_metals": {"kept": "Zn", "lost": "Ga", "gained": "Zn"}, "from_its_site_at_the_start_and_the_end_Å": [0.6, 3.3], "an_O_ends_within_1_Å_of_where_it_was": true, "saddles_on_the_way": 7, "film's_change": {"furthest_move": "O by 3.15 Å", "move_over_0.5_Å": "6 O, 1 Cl, 7 Zn and 4 Ga", "bonds_broken": "4 Ga–O and 9 Zn–O", "bonds_made": "5 Ga–O and 9 Zn–O"}, "saddle": {"its_unstable_mode_moves_most": "Ga", "its_anions": [{"atom": "Cl", "its_metals_(and_how_many_O_each_has)": "Zn at 2.45 Å (3 O), Ga at 2.46 Å (4 O)", "Bader_charge_e": -0.67}], "moving_O's_metals": "Ga at 1.80 Å (4 O), Ga at 1.93 Å (5 O), Zn at 2.07 Å (4 O)", "atoms_within_3.5_Å_of_the_moving_O_xyz": "O 0.00 0.00 0.00; Ga 1.75 0.43 0.10; Ga -0.97 -0.94 1.38; Zn -1.63 1.25 -0.23; O -2.51 -0.45 0.39; Ga 1.36 -1.69 -1.67; O -0.90 0.37 2.67; O 2.64 -1.04 -0.58; O 2.13 1.01 1.87; O 0.10 -2.31 1.96; O 2.31 1.70 -1.06; O -1.04 2.81 -1.22; O 0.67 -0.85 -3.06; Ga 0.58 1.37 2.90", "imaginary_wavenumber_cm⁻¹": 81}, "end": {"it_is": "a chloride ion", "its_anions": [{"atom": "Cl", "its_metals_(and_how_many_O_each_has)": "Zn at 2.30 Å (3 O), Zn at 2.33 Å (2 O)", "Bader_charge_e": -0.65}]}, "end_over_the_start_eV": {"r²SCAN": 1.14, "HSE06": 1.14, "DD-PBE0": 1.1, "HISS": 1.0, "HSE06, relaxed": 1.14}, "barrier_eV": {"r²SCAN": 1.85, "HSE06": 1.87, "DD-PBE0": 1.86, "HISS": 1.89, "HSE06, relaxed": 1.85}, "barrier's_range_across_methods": {"eV": 0.03, "percent_of_their_mean": 2}, "zero-point_change_eV": 0.01, "other_saddles_that_slow_it": [{"over_r²SCAN's_highest_eV": {"r²SCAN": -0.03, "HSE06": -0.09, "DD-PBE0": -0.13, "HISS": -0.22}, "imaginary_wavenumber_cm⁻¹": 40, "zero-point_change_eV": 0.06, "prefactor_THz": {"100 °C": 2.6, "250 °C": 4.0, "400 °C": 4.8}}], "rates": {"100 °C": {"prefactor_THz": 8.9, "log10_of_the_rate_per_second": {"r²SCAN": -12.4, "HSE06": -12.3, "DD-PBE0": -12.2, "HISS": -12.5, "HSE06, relaxed": -12.2}, "range_in_decades": 0.4}, "250 °C": {"prefactor_THz": 10.0, "log10_of_the_rate_per_second": {"r²SCAN": -5.2, "HSE06": -5.1, "DD-PBE0": -4.9, "HISS": -5.2, "HSE06, relaxed": -5.0}, "range_in_decades": 0.3}, "400 °C": {"prefactor_THz": 11.0, "log10_of_the_rate_per_second": {"r²SCAN": -1.2, "HSE06": -1.1, "DD-PBE0": -1.0, "HISS": -1.1, "HSE06, relaxed": -1.0}, "range_in_decades": 0.2}}, "notes": ["Its rates count the other saddle given too, while the barrier and the prefactor beside them are those of r²SCAN's highest alone. A height over it is from single points at both saddles, as the search left them, with spin tested only at a narrow gap. Relaxed HSE06 takes HSE06's.", "Much of the cell rearranges on the way, so its barrier and prefactor may depend strongly on the cell's size."]}], "barriers_of_the_other_hops_that_were_found,_in_r²SCAN_at_the_lower_cutoff_eV": [3.02, 3.61], "notes": ["While its hops were searched, it settled 0.43 eV under the first search's lowest form, in r²SCAN, and they start from there.", "r²SCAN's search also met a minimum 0.15 eV under the start, with the defect 4.2 Å away and 15 of the atoms moved by over 0.5 Å. That may be a gain of the film's own."]}], "note_on_the_runs": "A run of rough relaxations has up to four, with the time of all and the steps of the longest.", "run_times": ["rough r²SCAN relaxations of a search, in our DFT code, 11 runs (162 atoms): 223 to 1,258 s each on 4 vCPUs (AMD EPYC, AMD EPYC 9755, Intel Xeon).", "rough r²SCAN bands, with their saddles and descents, in our DFT code, 44 runs (162 atoms): 176 to 6,587 s each on 4 vCPUs (AMD EPYC, AMD EPYC 9755, Intel Xeon).", "r²SCAN saddle search and single point, in our DFT code (162 atoms): 319 s on 8 vCPUs (AMD EPYC 9755).", "single points in HSE06, DD-PBE0, HISS, with the search for lower states, in our DFT code, 2 runs (162 atoms): 37 to 46 s each on one H100.", "HSE06 saddle search and single point, in our DFT code (162 atoms): 59 s on one H100.", "r²SCAN relaxation and single point, in our DFT code (162 atoms): 316 s on 8 vCPUs (AMD EPYC 9755).", "HSE06 relaxation and single point, in our DFT code (162 atoms): 37 s on one H100.", "the whole cell's rough r²SCAN force constants, by finite differences, in our DFT code, 4 runs (162 atoms): 152 to 239 s each on one H100.", "single points in r²SCAN, HSE06, DD-PBE0, HISS, with the search for lower states, in our DFT code, 3 runs (162 atoms): 44 to 64 s each on one H100."]}